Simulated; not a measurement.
{"formula": "La2GaBi", "space_group": "Cmcm", "property": "orbital make-up of the electronic states", "method": {"name": "r²SCAN+rVV10, with Löwdin's projections of the states", "program": "our DFT code", "known_error": "In our tests on 61 crystals, our DFT code and VASP agreed within 0.05 eV on a centre and 1 point on a share nine times in ten, but another choice of orbitals often changes a share by 10 to 60% of itself, and typically moves a centre by 0.1 eV, or by 0.3 for an early metal's d and 0.7 for a metal's p."}, "notes": ["Our DFT code projects the states on free atoms' orbitals, made orthogonal by Löwdin's method, and our own script averages over energy, so counts and shares are approximate.", "A shell's centre is the mean energy of the middle 80% of its filled states, over all its element's atoms, and its marks are the means around their 10% and 90% points. Its count includes its share of the bonds, so a formally empty shell has one too.", "Energies are from the Fermi level, and states are counted down to −12 eV, or −17 for La 5d, Ga 4s, Ga 4p, Bi 6s and Bi 6p. A shell may have gaps between its marks, so its centre is a mean and needn't be a level. Weight in a distant band can pull a mark far out, and the centre too.", "Densities of states are of both spins, and are converged to about 5%, except beside narrow peaks and in dips. Those at the Fermi level are averaged over about 0.1 eV, so beside a steep edge they take in its tail.", "The rest of the states lies in shells that aren't named, such as most elements' outer s, or in no orbital, as between the atoms. Most metals' empty p shells aren't projected on, so their neighbours' counts and shares take in part of that weight.", "The d shell of La is wide enough to take in part of the neighbours' states, so its weight in the filled states and at the Fermi level can be too high.", "The f shell of La is empty in the free atom, so its count is mixed in from other states, and its weight in the filled states and at the Fermi level depends much on the projection.", "These states are calculated without spin–orbit coupling, which would split Bi 6p."], "structure": {"cell": {"a": 4.704, "b": 24.824, "c": 4.493}, "sites": [["La", "4c", 0, 0.0574, 0.25], ["La", "4c", 0, 0.3205, 0.25], ["Ga", "4c", 0, 0.4664, 0.25], ["Bi", "4c", 0, 0.1879, 0.25]], "relaxed_in": "r²SCAN+rVV10", "starting_structure": "a guess, made by putting other elements into a known structure and scaling its cell"}, "values": {"filled_shells": {"La 5d": {"electrons_per_atom": 2.0, "centre_eV": null, "lower_mark_eV": null, "upper_mark_eV": -0.4}, "La 4f": {"electrons_per_atom": 0.1, "centre_eV": -1.23, "lower_mark_eV": -3.6, "upper_mark_eV": -0.3}, "Ga 4s": {"electrons_per_atom": 1.2, "centre_eV": -5.61, "lower_mark_eV": -7.1, "upper_mark_eV": -3.3}, "Ga 4p": {"electrons_per_atom": 2.2, "centre_eV": -1.23, "lower_mark_eV": -4.4, "upper_mark_eV": -0.3}, "Bi 6s": {"electrons_per_atom": 1.6, "centre_eV": -10.55, "lower_mark_eV": -10.8, "upper_mark_eV": -10.3}, "Bi 6p": {"electrons_per_atom": 3.7, "centre_eV": -2.06, "lower_mark_eV": -3.0, "upper_mark_eV": -1.1}}, "states_at_the_fermi_level_per_eV_per_atom": 0.44, "mean_states_per_eV_per_atom_in_ranges_from_the_fermi_level": {"−1.5 to 0 eV": 0.78, "−0.3 to 0 eV": 0.48, "0 to 0.3 eV": 0.45, "0 to 1.5 eV": 0.73}, "shares_at_the_fermi_level_percent": {"La 5d": 61, "Ga 4p": 23, "La 4f": 6, "Bi 6p": 5, "the rest": 5}, "states_at_the_fermi_level_per_eV_per_atom_of_its_element": {"La 5d": 0.53, "La 4f": 0.049, "Ga 4s": 0.005, "Ga 4p": 0.39, "Bi 6s": 0.002, "Bi 6p": 0.086}}, "ground_state": {"method": "r²SCAN+rVV10", "program": "our DFT code", "energy_above_hull_meV_per_atom": 70, "magnetic_order": "none"}, "notes_on_the_results": {"notes": ["Part of La 5d lies far down, among the s bands, which pull its lower mark down to −6.3 eV, and can pull its centre too, which comes out at −1.82 eV, so neither is given as a value.", "Within 1.5 eV of the Fermi level the density of states, per eV and atom and averaged over about 0.1 eV, is highest (1.24) at the upper end of that range. Within 1.5 eV of the Fermi level it is lowest (0.42) at −0.05 eV."]}, "run_times": {"this_property": ["Our DFT code, r²SCAN+rVV10 single point with density of states (8 atoms, 8×8×8 k-mesh, 2,940-point k-mesh for the density of states): 58 s on 16 vCPUs (AMD EPYC)."]}}